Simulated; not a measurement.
{"property": "local vibrational modes of a defect", "host": "crystalline InGaZnO₄, with Ga and Zn ordered in rows", "formula": "InGaZnO4", "defect": "an interstitial O", "symbol": "O_i", "charge": "-2", "space_group_of_the_host": "P2/m", "series": ["Local modes of an interstitial atom in crystalline InGaZnO₄, with Ga and Zn ordered in rows", "Local modes of O_i in crystalline InGaZnO₄, with Ga and Zn ordered in rows, by charge", "Local modes of O_i(-2) across hosts"], "method": "Every value is calculated by DFT, and not measured, in the plane-wave PAW program VASP 6.6.1, and is in the meta-GGA r²SCAN unless it's under another method's name. The cell has 168 sites, on the lattice of r²SCAN in our DFT code, with one mean-value k-point, a cutoff of 500 eV and the PAW files Ga_d_GW, In_d, O_GW_new and Zn_GW. Its charge has a uniform background, and its forces no correction for that. Each run began with a rough one in PBEsol, from neutral atoms, whose mismatch in charge can set off a BRMIX warning there. The form and spin that it starts from were the lowest at this charge in HSE06, in a search of many sites, shapes and spins in our DFT code, on an earlier build, in which this charge is stable for some Fermi levels. That leaves out states whose carrier spreads into the host's bands. Such a search misses a lower form in about 4% of cases. r²SCAN relaxed that start, and moved the light atom (O#1) by ±0.02 Å along three axes. The other force constants began as the perfect supercell's in r²SCAN, with guessed springs for new bonds. Those that a local mode needs were then calculated, by further moves along it, until at least 95% of it lay along calculated moves. That analysis is by our own code. To compare methods, the GGAs PBEsol and RPBE were each set to relax the defect in that cell, and to move one light atom there along its stiffest axis. All keep that one lattice. Each method's own would change its values. There is no dispersion term, spin–orbit coupling, temperature or zero-point expansion of the lattice.", "lab_check": "For modes of heavier atoms, r²SCAN passed a check against 45 measured lines in semiconductors, with none in an oxide. It found no mode for one. Its harmonic values of the rest were 2.0% off on average and 9% at worst, and its changes between defects in one host were 8% off, with the right sign in 269 of the 270 that were over 3%. HSE06 was about 2% off, and PBEsol and RPBE 3 to 4% too low. Over both H and heavier atoms, 45 isotope shifts were 4.6% off. Most of the measured lines were read in abstracts, reviews and tables, and no mode in a gap of the host's bands was among them.", "known_error": "Most defects' modes in such crystals differ by under 3% between this cell and a smaller one. But among those for which the smaller was given up, as here, they differed by up to 15%, and no cell larger than this one was tried. Harder PAW files at 950 eV changed 115 defects' modes by 0.5% on average and 7% at most. Moving every atom changed three defects' by at most 0.2%. A mode near a band's edge can count as local in one cell and not in another, and one can be missed if it's weakly localised, above all in a gap, or if it lies mostly on a displaced neighbour. Under 1,000 cm⁻¹ HSE06's values, which come from its forces, are now and then rough. ", "definitions": "A local mode here lies outside the perfect crystal's phonon bands (over 1% above their top, or in a gap and 2.5% clear of them), and has at least 30% of its kinetic energy on the light atoms and their neighbours. The defect's other atoms may have modes of their own, which are given apart, and only where they were calculated and lie over 2% above the bands. The point group is that of the atoms within about 3 Å of the defect, to 0.05 Å. Modes that it makes degenerate are given as one, at their mean, since the cell's shape and its k-points can split them, and can lower the point group too. Wavenumbers are harmonic unless they're called anharmonic, and are for each element's commonest isotope. Whether a mode shows in infrared absorption or Raman scattering isn't calculated. A light atom's force constants and own wavenumbers are with every other atom held, along its three principal axes, and aren't lines of a spectrum. Its quartiles are those of the wavenumbers among which its kinetic energy along that axis is shared once all atoms move. Inside the host's bands these are rough, since they rest mostly on the perfect crystal's force constants, and are no sharp lines. A small v is a vacancy.", "notes": ["The calculated moves show that the defect has a further mode above the host's bands. It has no value here, as it lies mostly on other atoms, or wasn't calculated in full.", "A smaller cell, of 84 sites, was tried first and given up. A light atom's bond came out 18.2% off the search's.", "In a cell of 84 sites with one k-point its structure, its electrons or its highest mode changed, so the methods aren't compared there, and HSE06 wasn't run.", "Its values may then still depend on the cell's size and the k-points."], "structure_in_r²SCAN": {"shape": "One O lies between the sites, with 1 Ga at 1.87 Å, 3 Zn at 1.97 to 2.17 Å and 1 O at 2.42 Å. Of the host's other atoms, these have drawn together: In–O from 3.38 to 2.24 Å and O–In from 3.27 to 2.39 Å.", "point_group": "C1", "atoms_Å": {"O#1": "0.000 0.000 0.000", "Ga#2": "-1.271 -0.536 -1.261", "Zn#3": "0.219 -1.439 1.322", "Zn#4": "-1.323 1.199 1.208", "Zn#5": "1.763 -0.611 -1.116", "O#6": "-1.648 -0.701 1.769", "O#7": "0.181 -1.833 -1.615"}, "largest_force_left_eV/Å": 0.006}, "electrons_in_r²SCAN": {"net_spin_μB": 0, "least_gap_within_one_spin_at_the_k_point_eV": 1.85, "energies_of_other_net_spins_above_it_unrelaxed_eV": {"2 μB": 2.22}}, "top_of_the_host's_phonon_bands_in_r²SCAN": "697 cm⁻¹, from the force constants of a perfect cell of 168 sites. Those lack the long-range field of the longest longitudinal optical waves, which may lie higher, or in a gap. Without that field a gap among the optical bands can also close, and a mode in it then isn't listed.", "local_modes": "In r²SCAN none was found about O#1, whose motion is shared among the host's own modes, or only weakly localised.", "light_atoms_in_r²SCAN": [{"atom": "O#1", "neighbours_Å": {"Ga#2": 1.869, "Zn#3": 1.967, "Zn#4": 2.156, "Zn#5": 2.174}, "principal_axes": [{"axis": "-0.69 0.02 -0.73", "force_constant_eV/Å²": 21.0, "own_wavenumber_cm⁻¹": 597, "quartiles_cm⁻¹": [510, 590, 670]}, {"axis": "0.00 1.00 0.03", "force_constant_eV/Å²": 13.1, "own_wavenumber_cm⁻¹": 471, "quartiles_cm⁻¹": [380, 420, 530]}, {"axis": "0.73 0.02 -0.69", "force_constant_eV/Å²": 10.1, "own_wavenumber_cm⁻¹": 415, "quartiles_cm⁻¹": [290, 340, 470]}]}], "own_wavenumber_of_O#1_along_its_stiffest_axis": {"by_method_cm⁻¹": {"r²SCAN": 597, "PBEsol": 574, "RPBE": 569}, "methods'_range_as_%_of_their_mean": 4.9}, "bonds_by_method_Å": {"O#1–Ga#2": {"r²SCAN": 1.869, "PBEsol": 1.87, "RPBE": 1.881}}, "host_crystal": {"primitive_cell_Å": ["6.6346 0.0248 0.0275", "-1.6479 2.8543 0.0000", "1.6985 0.9806 8.6074"], "supercell_matrices": {"168 sites": [[-2, -3, 1], [0, 3, -1], [-1, -3, -1]]}}, "run_times": ["r²SCAN relaxation, force constants and local modes, in VASP, in the small cell (85 atoms): 5,075 s on 16 vCPUs (AMD EPYC).", "r²SCAN relaxation, force constants and local modes, in VASP, in the main cell (169 atoms): 9,188 s on 32 vCPUs (Intel Xeon).", "r²SCAN relaxation and displacements, in VASP, in the small cell (85 atoms): 6,412 s on 16 vCPUs (AMD EPYC).", "PBEsol relaxation and displacements, in VASP, in the main cell (169 atoms): 2,212 s on 32 vCPUs (Intel Xeon).", "RPBE relaxation and displacements, in VASP, in the main cell (169 atoms): 2,207 s on 32 vCPUs (AMD EPYC).", "r²SCAN single point at another spin, in VASP, in the main cell (169 atoms): 1,011 s on 32 vCPUs (Intel Xeon)."]}